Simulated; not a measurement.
{"property": "energy of slip along a plane", "host": "Y", "host_structure": "hcp", "slip": "slip by 1/3[1 -1 0 0] on (0 0 0 1)", "series": ["The slip by 1/3[1 -1 0 0] on (0 0 0 1) in hcp crystals", "Slip in hcp Y"], "definition": "It's the generalised stacking-fault energy: the excess over the perfect crystal, for each unit of area, as the crystal above a plane slips on that below. Its highest value is the unstable fault energy, and isn't a dislocation's Peierls barrier. On the straight path the atoms and the cell relax only along the normal. No atom relaxes along the vector, and the plane keeps its smallest cell, so a lower route may exist.", "method": "r²SCAN, with plane waves and PAW, in a leaning periodic cell of 8 atoms with no vacuum, and one slip plane in its 23 Å. The learned potential PET-MAD mapped 99 shifts, up to 0.7 Å to either side of the straight path. It found no route over 4% lower, and r²SCAN's top fell by under 2% when it was shaken and freed sideways. The plane waves faded out smoothly about a cutoff of 300 eV, with Gaussian smearing of 0.2 eV, and energies are taken to zero width. It was relaxed on 13×13×2 k-points, and its energy is on 23×23×4. r²SCAN gives the perfect crystal a moment of up to 0.64 μB an atom, though it isn't a magnet, so every run was without spin. PBEsol, RPBE and LDA repeated the highest points and the end as single points on r²SCAN's structures, at 300, 300 and 300 eV. The structures were scaled by 0.978 for PBEsol, 1.006 for RPBE and 0.963 for LDA, which brings the pure host to that functional's own volume. There is no spin–orbit coupling, and no vibration or temperature. Neighbours are listed out to 4.34 Å, or to 1.22 times the nearest one's distance if that is more.", "known_errors": "The energy of slip hasn't been checked against measurements. Cells half as long again moved six curves' tops by 0.3% on average. A search on a wider grid, with about four times the points, found no lower unbroken path for any of 20 curves drawn at random.", "geometry_r2SCAN": {"vector_in_the_printed_cells_ang": [0.0, 2.126, 0.0], "its_length_ang": 2.126, "gap_between_the_atomic_planes_ang": 2.856}, "straight_path": {"highest_energy_mJ_per_m2": {"r2SCAN": 198, "PBEsol": 165, "RPBE": 180, "LDA": 144}, "agreement": "The methods agree on the sign. They span 54, or 31% of their mean size.", "its_share_of_the_vector": 0.6, "steepest_slope_r2SCAN_GPa": 2.55, "curve_r2SCAN": {"share_of_the_vector": [0.1, 0.2, 0.3, 0.4, 0.5, 0.6, 0.7, 0.8, 0.9, 1.0], "energy_mJ_per_m2": [16.4, 59.0, 112, 160, 190, 198, 188, 168, 148, 140], "restoring_stress_GPa": [1.51, 2.44, 2.54, 1.94, 0.93, -0.08, -0.84, -1.11, -0.78, 0.0], "expansion_along_the_normal_ang": [0.01, 0.02, 0.05, 0.08, 0.11, 0.12, 0.13, 0.12, 0.12, 0.11], "shortest_distance_across_the_plane_ang": ["Y–Y 3.51", "Y–Y 3.48", "Y–Y 3.48", "Y–Y 3.48", "Y–Y 3.50", "Y–Y 3.51", "Y–Y 3.52", "Y–Y 3.54", "Y–Y 3.57", "Y–Y 3.62"]}, "at_the_highest_point_r2SCAN": {"on_the_coarser_mesh_mJ_per_m2": 199, "nearest_inequivalent_atoms": [{"element": "Y", "height_ang": -4.35, "neighbours_ang": "6 Y at 3.558, 6 Y at 3.682"}, {"element": "Y", "height_ang": -1.49, "neighbours_ang": "2 Y at 3.512, 3 Y at 3.559, 6 Y at 3.682, 1 Y at 4.214"}], "cell_ang": [[3.682, 0.0, 0.0], [1.841, 3.189, 0.0], [0.0, 1.276, 22.972]], "atoms_ang": ["Y 1.841 1.063 1.365", "Y 3.682 2.126 4.226", "Y 1.841 1.063 7.078", "Y 3.682 2.126 9.933", "Y 1.841 2.339 12.916", "Y 3.682 3.402 15.771", "Y 1.841 2.339 18.623", "Y 3.682 3.402 21.484"]}}, "energy_at_the_straight_path's_end_mJ_per_m2": {"r2SCAN": 140, "PBEsol": 61.6, "RPBE": 103, "LDA": 27.2}, "perfect_crystal_r2SCAN": {"space_group": "P6_3/mmc (194)", "unstrained_cell_to_which_the_indices_refer": {"a_ang": 3.682, "b_ang": 3.682, "c_ang": 5.712, "alpha": 90.0, "beta": 90.0, "gamma": 120.0}, "bulk_modulus_at_fixed_shape_and_sites_GPa": 40, "atoms": [{"element": "Y", "neighbours_ang": "6 Y at 3.561, 6 Y at 3.682"}]}, "run_times": ["r²SCAN relaxation of the perfect crystal, in the DFT code (2 atoms): 30 s on 8 vCPUs (AMD EPYC).", "a search of paths of slip on the learned potential PET-MAD (4 atoms): 16 s on 16 vCPUs (AMD EPYC).", "r²SCAN single points of the perfect crystal, in the DFT code (8 atoms): 12 s on 8 vCPUs (AMD EPYC).", "r²SCAN relaxations and single points along a slip, in the DFT code, 2 runs (8 atoms): 108 to 695 s each on 16 vCPUs (Intel Xeon 6975P-C, Intel Xeon Platinum 8488C).", "PBEsol search for the perfect crystal's volume, in the DFT code (2 atoms): 18 s on 8 vCPUs (Intel Xeon).", "PBEsol single points on r²SCAN's structures, in the DFT code (8 atoms): 13 s on 16 vCPUs (AMD EPYC).", "RPBE search for the perfect crystal's volume, in the DFT code (2 atoms): 19 s on 8 vCPUs (Intel Xeon).", "RPBE single points on r²SCAN's structures, in the DFT code (8 atoms): 54 s on 16 vCPUs (Intel Xeon).", "LDA search for the perfect crystal's volume, in the DFT code (2 atoms): 19 s on 8 vCPUs (Intel Xeon).", "LDA single points on r²SCAN's structures, in the DFT code (8 atoms): 45 s on 16 vCPUs (Intel Xeon)."]}